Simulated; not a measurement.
{"series": "Reactions of RhH(PF3)3 in the gas: oxidative addition", "what_changes": "the other molecule", "about": "These values are gathered from the members' own records, and the series may have further members that aren't given here. A pair of members is compared in the methods that have both. The methods disagree on it if two put it in opposite orders, each by more than any stated margin, and it's otherwise too close to tell if one is within that margin. Signs are counted likewise. A percentage is null where the mean size is within the margin. Agreement between methods doesn't show that they're right.", "quantities": [{"quantity": "the reaction's enthalpy at 298 K, in kJ/mol", "methods_and_checks": ["Single points in def2-TZVPD in PySCF, on ωB97X-D3(BJ) structures (or in a few cases ωB97X-V's) that the learned potential OrbMol-v2 proposed, with harmonic thermal terms. Each is one reaction of free molecules in the gas, which was listed by rule, and the pair may react faster in another way. Against measurements on small molecules, ωB97M-V missed three of our five marks. Its reaction enthalpies are off by 7 kJ/mol on average (8%) in 27 cases with no transition metal, which passed, and by 20 (24%) in 14 with one, which missed. Its 16 rates of abstraction are off threefold on average, which passed. Its 12 other rates are off twentyfold, and their changes between like cases by 106%, which missed. The worst are its only two of transition metals: Ti(NMe2)4 with NH3 is ten million times too slow, for no known reason, and Fe(CO)4 with H2, which changes spin, 20,000 times too fast. Its 20 activation energies are off by 7 kJ/mol (42%), which missed. In that order CCSD(T), which lacks that Ti case, is off by 6%, 16%, elevenfold, eightfold and 21%. Four more cases have no calculated rate. Nearly all the rates are of silanes and germanes, and none is of Mo, W, Ru, Rh or Ir, nor of an exchange between centres, a silylation, an addition to an oxo or a transfer of O."], "members": [{"member": "RhH(PF3)3 + CH4 → RhH2(CH3)(PF3)3", "note": "Its own record has doubts.", "ωB97M-V": 44.8, "PW6B95-D3(BJ)": 61.3, "PBE0-D3(BJ)": 44.2, "r²SCAN-D4": 29.7}, {"member": "RhH(PF3)3 + H2 → RhH3(PF3)3", "ωB97M-V": -48.5, "PW6B95-D3(BJ)": -29.5, "PBE0-D3(BJ)": -49.4, "r²SCAN-D4": -60.6}, {"member": "RhH(PF3)3 + H2O → RhH2(OH)(PF3)3", "note": "Its own record has doubts.", "ωB97M-V": 49.9, "PW6B95-D3(BJ)": 60.7, "PBE0-D3(BJ)": 54.2, "r²SCAN-D4": 24.2}, {"member": "RhH(PF3)3 + HCl → RhH2Cl(PF3)3", "note": "Its own record has doubts.", "ωB97M-V": -62.4, "PW6B95-D3(BJ)": -49.4, "PBE0-D3(BJ)": -60.5, "r²SCAN-D4": -76.9}, {"member": "RhH(PF3)3 + HI → RhH2I(PF3)3", "note": "Its own record has doubts.", "ωB97M-V": -110.5, "PW6B95-D3(BJ)": -101.0, "PBE0-D3(BJ)": -113.8, "r²SCAN-D4": -121.8}, {"member": "RhH(PF3)3 + NH3 → RhH2(NH2)(PF3)3", "note": "Its own record has doubts.", "ωB97M-V": 84.2, "PW6B95-D3(BJ)": 98.7, "PBE0-D3(BJ)": 84.4, "r²SCAN-D4": 63.6}, {"member": "RhH(PF3)3 + Si2H6 → RhH(SiH3)2(PF3)3", "note": "Its own record has doubts.", "ωB97M-V": -139.2, "PW6B95-D3(BJ)": -123.2, "PBE0-D3(BJ)": -134.9, "r²SCAN-D4": -137.6}, {"member": "RhH(PF3)3 + SiH2Cl2 → RhH(SiH2Cl)Cl(PF3)3", "note": "Its own record has doubts.", "ωB97M-V": -19.0, "PW6B95-D3(BJ)": -11.7, "PBE0-D3(BJ)": -23.0, "r²SCAN-D4": -32.5}, {"member": "RhH(PF3)3 + SiH2Cl2 → RhH2(SiHCl2)(PF3)3", "note": "Its own record has doubts.", "ωB97M-V": -103.5, "PW6B95-D3(BJ)": -88.5, "PBE0-D3(BJ)": -106.7, "r²SCAN-D4": -112.3}, {"member": "RhH(PF3)3 + SiH4 → RhH2(SiH3)(PF3)3", "note": "Its own record has doubts.", "ωB97M-V": -87.2, "PW6B95-D3(BJ)": -71.9, "PBE0-D3(BJ)": -92.2, "r²SCAN-D4": -98.5}], "agreement": {"margin": 4.0, "all methods": {"on_each_member's_sign": {"agree": 10, "disagree": 0}, "on_each_pair's_order": {"agree": 44, "disagree": 1}}, "PW6B95-D3(BJ) against ωB97M-V": {"on_each_member's_sign": {"agree": 10, "disagree": 0}, "on_each_pair's_order": {"agree": 44, "disagree": 0, "too_close_to_tell": 1}, "mean_difference": 13.7, "mean_absolute_difference_as_percent_of_the_mean_size": 18.3, "mean_absolute_difference_in_changes_between_members_as_percent_of_their_mean_size": 4.6}, "PBE0-D3(BJ) against ωB97M-V": {"on_each_member's_sign": {"agree": 10, "disagree": 0}, "on_each_pair's_order": {"agree": 45, "disagree": 0}, "mean_difference": -0.63, "mean_absolute_difference_as_percent_of_the_mean_size": 3.7, "mean_absolute_difference_in_changes_between_members_as_percent_of_their_mean_size": 4.4}, "r²SCAN-D4 against ωB97M-V": {"on_each_member's_sign": {"agree": 10, "disagree": 0}, "on_each_pair's_order": {"agree": 44, "disagree": 1}, "mean_difference": -13.1, "mean_absolute_difference_as_percent_of_the_mean_size": 18.0, "mean_absolute_difference_in_changes_between_members_as_percent_of_their_mean_size": 8.8}}}, {"quantity": "the enthalpy of the fastest path's highest saddle over the free reactants at 298 K, in kJ/mol", "methods_and_checks": ["Single points in def2-TZVPD in PySCF, on ωB97X-D3(BJ) structures (or in a few cases ωB97X-V's) that the learned potential OrbMol-v2 proposed, with harmonic thermal terms. Each is one reaction of free molecules in the gas, which was listed by rule, and the pair may react faster in another way. Against measurements on small molecules, ωB97M-V missed three of our five marks. Its reaction enthalpies are off by 7 kJ/mol on average (8%) in 27 cases with no transition metal, which passed, and by 20 (24%) in 14 with one, which missed. Its 16 rates of abstraction are off threefold on average, which passed. Its 12 other rates are off twentyfold, and their changes between like cases by 106%, which missed. The worst are its only two of transition metals: Ti(NMe2)4 with NH3 is ten million times too slow, for no known reason, and Fe(CO)4 with H2, which changes spin, 20,000 times too fast. Its 20 activation energies are off by 7 kJ/mol (42%), which missed. In that order CCSD(T), which lacks that Ti case, is off by 6%, 16%, elevenfold, eightfold and 21%. Four more cases have no calculated rate. Nearly all the rates are of silanes and germanes, and none is of Mo, W, Ru, Rh or Ir, nor of an exchange between centres, a silylation, an addition to an oxo or a transfer of O."], "members": [{"member": "RhH(PF3)3 + CH4 → RhH2(CH3)(PF3)3", "note": "Its own record has doubts.", "ωB97M-V": 84.3, "PW6B95-D3(BJ)": 99.0, "PBE0-D3(BJ)": 80.9, "r²SCAN-D4": 70.8}, {"member": "RhH(PF3)3 + H2O → RhH2(OH)(PF3)3", "note": "Its own record has doubts.", "ωB97M-V": 133.7, "PW6B95-D3(BJ)": 141.7, "PBE0-D3(BJ)": 130.6, "r²SCAN-D4": 102.1}, {"member": "RhH(PF3)3 + HCl → RhH2Cl(PF3)3", "note": "Its own record has doubts.", "ωB97M-V": 19.3, "PW6B95-D3(BJ)": 24.2, "PBE0-D3(BJ)": 10.5, "r²SCAN-D4": -4.3}, {"member": "RhH(PF3)3 + NH3 → RhH2(NH2)(PF3)3", "note": "Its own record has doubts.", "ωB97M-V": 127.2, "PW6B95-D3(BJ)": 136.8, "PBE0-D3(BJ)": 121.3, "r²SCAN-D4": 101.2}, {"member": "RhH(PF3)3 + Si2H6 → RhH(SiH3)2(PF3)3", "note": "Its own record has doubts.", "ωB97M-V": -2.2, "PW6B95-D3(BJ)": -6.5, "PBE0-D3(BJ)": -7.0, "r²SCAN-D4": -6.8}, {"member": "RhH(PF3)3 + SiH2Cl2 → RhH(SiH2Cl)Cl(PF3)3", "note": "Its own record has doubts.", "ωB97M-V": 24.1, "PW6B95-D3(BJ)": 22.4, "PBE0-D3(BJ)": 19.9, "r²SCAN-D4": 14.5}], "agreement": {"margin": 4.0, "all methods": {"on_each_member's_sign": {"agree": 4, "disagree": 1, "too_close_to_tell": 1}, "on_each_pair's_order": {"agree": 12, "disagree": 0, "too_close_to_tell": 3}}, "PW6B95-D3(BJ) against ωB97M-V": {"on_each_member's_sign": {"agree": 5, "disagree": 0, "too_close_to_tell": 1}, "on_each_pair's_order": {"agree": 14, "disagree": 0, "too_close_to_tell": 1}, "mean_difference": 5.2, "mean_absolute_difference_as_percent_of_the_mean_size": 11.1, "mean_absolute_difference_in_changes_between_members_as_percent_of_their_mean_size": 12.4}, "PBE0-D3(BJ) against ωB97M-V": {"on_each_member's_sign": {"agree": 5, "disagree": 0, "too_close_to_tell": 1}, "on_each_pair's_order": {"agree": 15, "disagree": 0}, "mean_difference": -5.03, "mean_absolute_difference_as_percent_of_the_mean_size": 7.7, "mean_absolute_difference_in_changes_between_members_as_percent_of_their_mean_size": 3.4}, "r²SCAN-D4 against ωB97M-V": {"on_each_member's_sign": {"agree": 4, "disagree": 1, "too_close_to_tell": 1}, "on_each_pair's_order": {"agree": 13, "disagree": 0, "too_close_to_tell": 2}, "mean_difference": -18.1, "mean_absolute_difference_as_percent_of_the_mean_size": 27.9, "mean_absolute_difference_in_changes_between_members_as_percent_of_their_mean_size": 18.3}}}]}